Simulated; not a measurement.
{"material": "Pnma BaCu₂Se₂(001) on Pnma YF₃(010)", "family": "junctions of semiconductors and insulators", "design": {"substrate": "YF3", "film": "BaCu2Se2", "fit": 1}, "method": "One abrupt interface between two stoichiometric slabs in vacuum, at 0 K, with the film strained to the substrate. Indices are on the axes of each space group's standard setting. Each crystal was relaxed beforehand in r²SCAN+rVV10 in VASP. The learned potential PET-MAD ranked its faces and endings, and with D3 chose the arrangement, and but for magnetic metals and some other magnets set the film's thinning and inner displacements and each slab's far face, which DFT holds as they are. r²SCAN+rVV10 in our DFT code (PAW, 480 eV, dipole correction) relaxed up to 6 Å on each side of the interface, and the same atoms of each slab alone, for up to three pairs of endings. The values are those of the pair with the highest work of separation less the cost of its two cuts, which is the potential's less what the bare slabs gain in DFT. Band edges are those of the unstrained bulk crystals in HSE06, plus any spin–orbit shift from r²SCAN in VASP, lined up by the atoms' potentials in each slab's middle, and followed to the interface along any field there.", "check_against_measurements": {"summary": "The valence offsets were compared with published measurements on 103 pairs, whatever face was measured, and the conduction offsets on 40, many of them derived from measured gaps. They were 0.91 and 0.93 eV off (root mean square). Half of the valence offsets were within 0.38 eV, but 19 missed by over 1 eV, and the worst by 3.9 eV. Sorted afterwards, those with a face that is said to be made neutral by a partly filled plane, or with a warning of a field, did no better than predicting no change, and those with a gap of over 6 eV were about 1.2 eV off. The work and the dipole are unchecked. About a fifth of the library was added after this comparison: most of its magnets, ordered alloys and semimetals, every crystal of over 24 atoms, and those with Pr, Nd or a noble gas.", "properties": {"valence offset": {"bar": "missed, with a mean error in a change of 0.92 eV, against a bar of 0.35 and 1.76 for predicting no change", "least_change_taken_as_resolved": "0.95 eV"}, "conduction offset": {"bar": "missed, with a mean error in a change of 0.70 eV, against a bar of 0.35 and 1.42 for predicting no change", "least_change_taken_as_resolved": "0.95 eV"}}}, "warnings": ["Nothing tests how far the two crystals would react in time, or whether this interface could be grown. Other faces, endings or oxygen contents can give very different values."], "substrate": {"formula": "YF3", "space_group": "Pnma", "lattice_lengths_A": [6.37, 6.835, 4.34], "face": "(010)", "cells_in_the_ending": 1, "outer_planes_before_relaxing": "F₂, Y₂F₂ at 1.3 Å, F₂ at 2.6 Å", "on_the_relaxed_bare_face": "each element's outermost atom lies at a depth of 0.0 Å for F and 1.3 Å for Y", "hse06_gap_eV": 10.31, "r2scan_rvv10_gap_without_spin_orbit_coupling_eV": 8.72, "spin_orbit_coupling_included": true, "bare_ionisation_energy_eV": 10.79, "bare_electron_affinity_eV": 0.48}, "film": {"formula": "BaCu2Se2", "space_group": "Pnma", "lattice_lengths_A": [9.511, 4.175, 10.752], "face": "(001)", "cells_in_the_ending": 1, "outer_planes_before_relaxing": "BaSe, BaSe at 1.7 Å, Cu at 2.4 Å", "on_the_relaxed_bare_face": "each element's outermost atom lies at a depth of 0.0 Å for Se, 0.2 Å for Ba and 2.3 Å for Cu", "note": "The lattice lengths are the unstrained crystal's, and the bare levels the strained film's.", "hse06_gap_eV": 1.69, "r2scan_rvv10_gap_without_spin_orbit_coupling_eV": 1.0, "spin_orbit_coupling_included": true, "bare_ionisation_energy_eV": 3.23, "bare_electron_affinity_eV": 1.54}, "fit": "2 cells of BaCu₂Se₂(001) on 3 of YF₃(010), with [010] along [001], in 82.9 Å² and 244 atoms; the film is strained by +3.9% and +0.5% in the plane and −1.2% along its normal", "values": {"valence_offset_eV": 6.98, "conduction_offset_eV": -1.64, "work_of_separation_J_per_m2": 0.45, "shortest_distance_across_A": 2.64, "interface_dipole_eV": -0.58, "alignment": "straddling (type I), with the lower conduction edge in BaCu₂Se₂ and the higher valence edge in BaCu₂Se₂"}, "standard_errors": {}, "definitions": {"valence_offset_eV": "The film's valence edge less the substrate's.", "conduction_offset_eV": "The film's conduction edge less the substrate's.", "work_of_separation_J_per_m2": "The energy to part the interface into two relaxed slabs, with the film still strained.", "shortest_distance_across_A": "The shortest distance between an atom of the substrate and one of the film.", "interface_dipole_eV": "How far joining raises the film's levels against the substrate's, from where a common vacuum level puts them."}, "search": ["the learned potential PET-MAD, with D3's dispersion, relaxed 48 placings of 3 pairs of endings, and has a work of separation of 0.59 J/m² for this one", "YF₃ ends, before relaxing and in one cell of its face, in F₂, Y₂F₂ at 1.3 Å, F₂ at 2.6 Å", "BaCu₂Se₂ ends, before relaxing and in one cell of its face, in BaSe, BaSe at 1.7 Å, Cu at 2.4 Å"], "other_endings": ["in the same DFT with BaCu₂Se₂ ending in CuSe, Cu at 0.8 Å, BaSe at 1.4 Å, which ranks 0.06 J/m² behind: valence offset +5.88 eV, conduction offset −2.75 eV, dipole −0.02 eV and work of separation 0.37 J/m², with a bare ionisation energy of 4.89 eV for BaCu₂Se₂ and Cu–F nearest across (its joined cell's furthest atom, of Cu, moved 1.69 Å; less sure, for a rearranged joined cell and a rearranged bare slab)", "in the same DFT with BaCu₂Se₂ ending in Cu, CuSe at 0.8 Å, CuSe at 1.6 Å, Cu at 2.4 Å, which ranks 0.07 J/m² behind: valence offset +5.21 eV, conduction offset −3.41 eV, dipole +0.14 eV and work of separation 0.36 J/m², with a bare ionisation energy of 5.72 eV for BaCu₂Se₂ and Cu–F nearest across (its joined cell's furthest atom, of Cu, moved 0.90 Å)"], "bonding": "shortest distance across 2.64 Å (Ba–F, the film's atom first); contacts within 1.17 times their covalent radii and 0.7 Å of both atoms' shortest: Ba–F 4.8 per nm² at 2.64–2.85 Å, Se–Y 2.4 per nm² at 3.20–3.21 Å", "structure": {"cell_A": [[4.34, 0.0, 0.0], [0.0, 19.109, 0.0], [0.0, 0.0, 60.48]], "symbols": "F F Y Y F F F F F F Y Y F F F F F F Y Y F F F F F F Y Y F F F F F F Y Y F F F F F F Y Y F F F F F F Y Y F F F F F F Y Y F F F F F F Y Y F F F F F F Y Y F F F F F F Y Y F F F F F F Y Y F F F F F F Y Y F F F F F F Y Y F F F F F F Y Y F F F F F F Y Y F F F F F F Y Y F F F F F F Y Y F F F F Cu Cu Se Se Cu Cu Se Ba Ba Se Cu Cu Se Se Cu Cu Se Ba Ba Se Cu Cu Se Se Cu Cu Se Ba Ba Se Cu Cu Se Se Cu Cu Se Ba Ba Se Cu Cu Se Se Cu Cu Se Ba Ba Se Cu Cu Se Se Cu Cu Se Ba Ba Se Cu Cu Se Se Cu Cu Se Ba Ba Se Cu Cu Se Se Cu Cu Se Ba Ba Se Cu Cu Se Se Cu Cu Se Ba Ba Se Cu Cu Se Se Cu Cu Se Ba Ba Se", "substrate_atoms": 144, "positions_from_the_learned_potential_A": [[2.77, 4.19, 6.64], [3.74, 1.01, 6.64], [4.0, 5.56, 7.91], [2.51, 2.38, 7.91], [0.45, 3.32, 7.86], [1.73, 0.13, 7.86], [3.79, 1.05, 9.22], [2.72, 4.24, 9.22], [0.52, 5.33, 10.06], [1.65, 2.14, 10.06], [0.27, 0.84, 11.35], [1.89, 4.02, 11.35], [3.97, 3.05, 11.36], [2.54, 6.23, 11.36], [1.66, 2.13, 12.64], [0.51, 5.31, 12.64], [2.68, 4.24, 13.5], [3.83, 1.06, 13.5], [4.07, 5.54, 14.78], [2.44, 2.35, 14.78], [0.37, 3.32, 14.78], [1.8, 0.13, 14.78], [3.83, 1.06, 16.06], [2.68, 4.24, 16.06], [0.51, 5.31, 16.92], [1.66, 2.13, 16.92], [0.27, 0.83, 18.2], [1.9, 4.02, 18.2], [3.97, 3.05, 18.2], [2.54, 6.24, 18.2], [1.66, 2.13, 19.47], [0.51, 5.31, 19.47], [2.68, 4.24, 20.34], [3.83, 1.06, 20.34], [4.08, 5.5, 21.59], [2.44, 2.35, 21.62], [0.38, 3.3, 21.63], [1.81, 0.14, 21.65], [3.84, 1.07, 22.93], [2.72, 4.21, 22.97], [0.58, 5.27, 23.77], [1.66, 2.14, 23.85], [0.33, 0.82, 25.05], [1.9, 3.99, 25.19], [3.94, 3.04, 25.19], [2.65, 6.26, 25.07], [1.52, 2.04, 26.46], [0.64, 5.54, 26.29], [2.77, 10.56, 6.64], [3.74, 7.38, 6.64], [4.0, 11.93, 7.91], [2.51, 8.74, 7.91], [0.45, 9.69, 7.86], [1.73, 6.5, 7.86], [3.79, 7.42, 9.22], [2.72, 10.61, 9.22], [0.52, 11.7, 10.06], [1.65, 8.51, 10.06], [0.27, 7.21, 11.35], [1.89, 10.39, 11.35], [3.97, 9.42, 11.36], [2.54, 12.6, 11.36], [1.66, 8.5, 12.64], [0.51, 11.68, 12.64], [2.68, 10.61, 13.5], [3.83, 7.43, 13.5], [4.07, 11.91, 14.78], [2.44, 8.72, 14.78], [0.37, 9.69, 14.78], [1.8, 6.5, 14.78], [3.83, 7.43, 16.06], [2.68, 10.61, 16.06], [0.51, 11.68, 16.92], [1.66, 8.5, 16.92], [0.27, 7.2, 18.2], [1.9, 10.39, 18.2], [3.97, 9.42, 18.2], [2.54, 12.61, 18.2], [1.66, 8.5, 19.47], [0.51, 11.68, 19.47], [2.68, 10.61, 20.34], [3.83, 7.43, 20.34], [4.07, 11.91, 21.62], [2.44, 8.72, 21.56], [0.36, 9.7, 21.66], [1.8, 6.5, 21.65], [3.84, 7.41, 22.85], [2.67, 10.63, 22.93], [0.51, 11.7, 23.86], [1.68, 8.52, 23.74], [0.34, 7.2, 24.87], [1.84, 10.37, 25.05], [3.9, 9.41, 25.11], [2.57, 12.6, 25.2], [1.51, 8.47, 26.39], [0.66, 11.59, 26.48], [2.77, 16.93, 6.64], [3.74, 13.75, 6.64], [4.0, 18.3, 7.91], [2.51, 15.11, 7.91], [0.45, 16.06, 7.86], [1.73, 12.87, 7.86], [3.79, 13.79, 9.22], [2.72, 16.98, 9.22], [0.52, 18.07, 10.06], [1.65, 14.88, 10.06], [0.27, 13.58, 11.35], [1.89, 16.76, 11.35], [3.97, 15.79, 11.36], [2.54, 18.97, 11.36], [1.66, 14.87, 12.64], [0.51, 18.05, 12.64], [2.68, 16.98, 13.5], [3.83, 13.8, 13.5], [4.07, 18.27, 14.78], [2.44, 15.09, 14.78], [0.37, 16.06, 14.78], [1.8, 12.87, 14.78], [3.83, 13.8, 16.06], [2.68, 16.98, 16.06], [0.51, 18.05, 16.92], [1.66, 14.87, 16.92], [0.27, 13.57, 18.2], [1.9, 16.76, 18.2], [3.97, 15.79, 18.2], [2.54, 18.98, 18.2], [1.66, 14.87, 19.47], [0.51, 18.05, 19.47], [2.68, 16.98, 20.34], [3.83, 13.8, 20.34], [4.07, 18.28, 21.56], [2.43, 15.05, 21.59], [0.37, 16.06, 21.64], [1.79, 12.85, 21.63], [3.79, 13.76, 22.97], [2.67, 16.96, 22.85], [0.49, 18.08, 23.74], [1.58, 14.82, 23.77], [0.26, 13.55, 25.21], [1.83, 16.75, 24.87], [3.86, 15.82, 25.08], [2.61, 18.96, 25.1], [1.53, 15.1, 26.29], [0.66, 18.03, 26.39], [1.11, 13.42, 53.77], [3.26, 10.28, 53.03], [3.27, 12.38, 53.84], [1.09, 15.5, 52.63], [1.1, 17.9, 52.21], [3.26, 14.63, 51.96], [3.27, 18.44, 51.25], [1.1, 11.78, 51.13], [1.09, 16.27, 49.51], [3.26, 13.71, 49.53], [3.27, 9.68, 48.92], [1.09, 13.12, 48.2], [1.1, 10.61, 48.17], [3.26, 17.21, 47.3], [3.26, 14.71, 47.27], [1.09, 18.15, 46.54], [1.1, 14.11, 45.95], [3.26, 11.43, 45.89], [3.27, 16.2, 44.27], [1.1, 9.34, 44.2], [1.1, 13.37, 43.61], [3.27, 9.93, 42.88], [3.27, 12.44, 42.86], [1.1, 15.39, 41.98], [1.1, 17.9, 41.96], [3.27, 14.45, 41.24], [3.27, 18.49, 40.65], [1.1, 11.62, 40.58], [1.1, 16.4, 38.96], [3.26, 13.71, 38.89], [3.27, 9.68, 38.3], [1.09, 13.12, 37.58], [1.1, 10.61, 37.55], [3.26, 17.21, 36.67], [3.26, 14.71, 36.65], [1.09, 18.15, 35.92], [1.1, 14.11, 35.33], [3.26, 11.43, 35.26], [3.3, 16.27, 33.66], [1.1, 9.39, 33.61], [1.1, 13.29, 33.0], [3.26, 9.9, 32.26], [3.27, 12.38, 32.21], [1.15, 15.41, 31.52], [1.11, 17.96, 31.37], [3.35, 14.4, 30.7], [3.24, 18.52, 30.03], [1.13, 11.72, 29.67], [1.03, 16.26, 28.58], [3.36, 13.79, 28.37], [1.11, 3.87, 53.77], [3.26, 0.73, 53.03], [3.27, 2.83, 53.84], [1.09, 5.95, 52.63], [1.1, 8.35, 52.21], [3.26, 5.08, 51.96], [3.27, 8.89, 51.25], [1.1, 2.22, 51.13], [1.09, 6.72, 49.51], [3.26, 4.16, 49.53], [3.27, 0.13, 48.92], [1.09, 3.56, 48.2], [1.1, 1.06, 48.17], [3.26, 7.66, 47.3], [3.26, 5.15, 47.27], [1.09, 8.6, 46.54], [1.1, 4.56, 45.95], [3.26, 1.88, 45.89], [3.27, 6.65, 44.27], [1.1, 18.89, 44.2], [1.1, 3.82, 43.61], [3.27, 0.38, 42.88], [3.27, 2.88, 42.86], [1.1, 5.84, 41.98], [1.1, 8.34, 41.96], [3.27, 4.9, 41.24], [3.27, 8.94, 40.65], [1.1, 2.06, 40.58], [1.1, 6.85, 38.96], [3.26, 4.16, 38.89], [3.27, 0.13, 38.3], [1.09, 3.56, 37.58], [1.1, 1.06, 37.55], [3.26, 7.66, 36.67], [3.26, 5.15, 36.65], [1.09, 8.6, 35.92], [1.1, 4.56, 35.33], [3.26, 1.88, 35.26], [3.24, 6.71, 33.66], [1.1, 18.94, 33.61], [1.09, 3.74, 33.0], [3.26, 0.35, 32.26], [3.26, 2.83, 32.21], [1.06, 5.86, 31.52], [1.09, 8.41, 31.37], [3.21, 4.86, 30.7], [3.3, 8.97, 30.02], [1.06, 2.17, 29.68], [1.16, 6.7, 28.58], [3.17, 4.23, 28.38]], "relaxed_positions_A": [[2.77, 4.19, 6.64], [3.74, 1.01, 6.64], [4.0, 5.56, 7.91], [2.51, 2.38, 7.91], [0.45, 3.32, 7.86], [1.73, 0.13, 7.86], [3.79, 1.05, 9.22], [2.72, 4.24, 9.22], [0.52, 5.33, 10.06], [1.65, 2.14, 10.06], [0.27, 0.84, 11.35], [1.89, 4.02, 11.35], [3.97, 3.05, 11.36], [2.54, 6.23, 11.36], [1.66, 2.13, 12.64], [0.51, 5.31, 12.64], [2.68, 4.24, 13.5], [3.83, 1.06, 13.5], [4.07, 5.54, 14.78], [2.44, 2.35, 14.78], [0.37, 3.32, 14.78], [1.8, 0.13, 14.78], [3.83, 1.06, 16.06], [2.68, 4.24, 16.06], [0.51, 5.31, 16.92], [1.66, 2.13, 16.92], [0.27, 0.83, 18.2], [1.9, 4.02, 18.2], [3.97, 3.05, 18.2], [2.54, 6.24, 18.2], [1.66, 2.13, 19.47], [0.51, 5.31, 19.47], [2.68, 4.24, 20.34], [3.83, 1.06, 20.34], [4.08, 5.5, 21.62], [2.45, 2.37, 21.66], [0.39, 3.31, 21.6], [1.8, 0.15, 21.63], [3.84, 1.08, 22.91], [2.75, 4.21, 22.94], [0.61, 5.27, 23.75], [1.67, 2.16, 23.85], [0.33, 0.81, 25.04], [1.91, 3.97, 25.32], [3.94, 3.04, 25.17], [2.66, 6.27, 25.05], [1.52, 2.0, 26.44], [0.63, 5.55, 26.27], [2.77, 10.56, 6.64], [3.74, 7.38, 6.64], [4.0, 11.93, 7.91], [2.51, 8.74, 7.91], [0.45, 9.69, 7.86], [1.73, 6.5, 7.86], [3.79, 7.42, 9.22], [2.72, 10.61, 9.22], [0.52, 11.7, 10.06], [1.65, 8.51, 10.06], [0.27, 7.21, 11.35], [1.89, 10.39, 11.35], [3.97, 9.42, 11.36], [2.54, 12.6, 11.36], [1.66, 8.5, 12.64], [0.51, 11.68, 12.64], [2.68, 10.61, 13.5], [3.83, 7.43, 13.5], [4.07, 11.91, 14.78], [2.44, 8.72, 14.78], [0.37, 9.69, 14.78], [1.8, 6.5, 14.78], [3.83, 7.43, 16.06], [2.68, 10.61, 16.06], [0.51, 11.68, 16.92], [1.66, 8.5, 16.92], [0.27, 7.2, 18.2], [1.9, 10.39, 18.2], [3.97, 9.42, 18.2], [2.54, 12.61, 18.2], [1.66, 8.5, 19.47], [0.51, 11.68, 19.47], [2.68, 10.61, 20.34], [3.83, 7.43, 20.34], [4.06, 11.93, 21.66], [2.46, 8.74, 21.57], [0.37, 9.71, 21.63], [1.8, 6.51, 21.62], [3.84, 7.42, 22.84], [2.67, 10.63, 22.91], [0.5, 11.72, 23.86], [1.67, 8.53, 23.71], [0.35, 7.18, 24.86], [1.84, 10.36, 25.04], [3.9, 9.39, 25.06], [2.57, 12.59, 25.17], [1.52, 8.47, 26.33], [0.65, 11.55, 26.45], [2.77, 16.93, 6.64], [3.74, 13.75, 6.64], [4.0, 18.3, 7.91], [2.51, 15.11, 7.91], [0.45, 16.06, 7.86], [1.73, 12.87, 7.86], [3.79, 13.79, 9.22], [2.72, 16.98, 9.22], [0.52, 18.07, 10.06], [1.65, 14.88, 10.06], [0.27, 13.58, 11.35], [1.89, 16.76, 11.35], [3.97, 15.79, 11.36], [2.54, 18.97, 11.36], [1.66, 14.87, 12.64], [0.51, 18.05, 12.64], [2.68, 16.98, 13.5], [3.83, 13.8, 13.5], [4.07, 18.27, 14.78], [2.44, 15.09, 14.78], [0.37, 16.06, 14.78], [1.8, 12.87, 14.78], [3.83, 13.8, 16.06], [2.68, 16.98, 16.06], [0.51, 18.05, 16.92], [1.66, 14.87, 16.92], [0.27, 13.57, 18.2], [1.9, 16.76, 18.2], [3.97, 15.79, 18.2], [2.54, 18.98, 18.2], [1.66, 14.87, 19.47], [0.51, 18.05, 19.47], [2.68, 16.98, 20.34], [3.83, 13.8, 20.34], [4.05, 18.29, 21.57], [2.43, 15.05, 21.62], [0.37, 16.07, 21.62], [1.78, 12.86, 21.6], [3.76, 13.76, 22.94], [2.67, 16.97, 22.84], [0.5, 18.08, 23.71], [1.56, 14.82, 23.75], [0.26, 13.53, 25.33], [1.81, 16.74, 24.86], [3.85, 15.82, 25.05], [2.62, 18.95, 25.06], [1.54, 15.11, 26.28], [0.65, 18.02, 26.33], [1.11, 13.43, 53.75], [3.26, 10.29, 53.0], [3.27, 12.39, 53.81], [1.09, 15.51, 52.6], [1.1, 17.91, 52.19], [3.26, 14.64, 51.93], [3.27, 18.45, 51.22], [1.1, 11.79, 51.1], [1.09, 16.28, 49.48], [3.26, 13.72, 49.5], [3.26, 9.69, 48.9], [1.09, 13.13, 48.17], [1.1, 10.62, 48.15], [3.26, 17.22, 47.27], [3.26, 14.71, 47.24], [1.09, 18.16, 46.52], [1.1, 14.12, 45.93], [3.26, 11.44, 45.86], [3.27, 16.21, 44.25], [1.1, 9.34, 44.17], [1.1, 13.38, 43.59], [3.27, 9.94, 42.86], [3.27, 12.44, 42.84], [1.1, 15.4, 41.96], [1.1, 17.9, 41.93], [3.27, 14.46, 41.21], [3.27, 18.5, 40.62], [1.1, 11.63, 40.55], [1.09, 16.41, 38.93], [3.26, 13.72, 38.86], [3.26, 9.69, 38.28], [1.09, 13.13, 37.55], [1.1, 10.62, 37.52], [3.26, 17.22, 36.65], [3.26, 14.71, 36.62], [1.09, 18.16, 35.89], [1.1, 14.12, 35.31], [3.26, 11.44, 35.24], [3.31, 16.26, 33.65], [1.09, 9.4, 33.57], [1.1, 13.31, 32.97], [3.24, 9.87, 32.18], [3.28, 12.38, 32.17], [1.16, 15.42, 31.46], [1.14, 18.0, 31.35], [3.36, 14.4, 30.65], [3.24, 18.54, 29.91], [1.13, 11.71, 29.73], [1.05, 16.31, 28.57], [3.39, 13.79, 28.29], [1.11, 3.87, 53.75], [3.26, 0.74, 53.0], [3.27, 2.84, 53.81], [1.09, 5.96, 52.6], [1.1, 8.35, 52.19], [3.26, 5.08, 51.93], [3.27, 8.9, 51.22], [1.1, 2.23, 51.1], [1.09, 6.73, 49.48], [3.26, 4.17, 49.5], [3.26, 0.13, 48.9], [1.09, 3.57, 48.17], [1.1, 1.07, 48.15], [3.26, 7.67, 47.27], [3.26, 5.16, 47.24], [1.09, 8.6, 46.52], [1.1, 4.57, 45.93], [3.26, 1.88, 45.86], [3.27, 6.66, 44.25], [1.1, 18.9, 44.17], [1.1, 3.82, 43.59], [3.27, 0.38, 42.86], [3.27, 2.89, 42.84], [1.1, 5.85, 41.96], [1.1, 8.35, 41.93], [3.27, 4.91, 41.21], [3.27, 8.94, 40.62], [1.1, 2.07, 40.55], [1.09, 6.85, 38.93], [3.26, 4.17, 38.86], [3.26, 0.13, 38.28], [1.09, 3.57, 37.55], [1.1, 1.07, 37.52], [3.26, 7.67, 36.65], [3.26, 5.16, 36.62], [1.09, 8.6, 35.89], [1.1, 4.57, 35.31], [3.26, 1.88, 35.24], [3.23, 6.7, 33.65], [1.09, 18.96, 33.57], [1.08, 3.76, 32.97], [3.28, 0.31, 32.18], [3.25, 2.82, 32.17], [1.03, 5.87, 31.46], [1.05, 8.44, 31.35], [3.19, 4.84, 30.65], [3.29, 8.99, 29.9], [1.06, 2.15, 29.74], [1.14, 6.75, 28.57], [3.13, 4.23, 28.29]], "largest_force_eV_per_A": 0.076}, "run_times": ["structure search with the learned potential PET-MAD and D3 (244 atoms): 628 s on 16 vCPUs (AMD EPYC).", "r²SCAN+rVV10 potentials and edges of a bulk crystal in our DFT code, 2 runs (16 to 20 atoms): 5 to 10 s each on 16 vCPUs (AMD EPYC).", "HSE06 band edges of a bulk crystal in our DFT code (16 atoms): 9 s on 16 vCPUs (Intel Xeon).", "HSE06 band edges of a bulk crystal in our DFT code (20 atoms): 23 s on 60 vCPUs (AMD EPYC).", "r²SCAN+rVV10 relaxation of a slab in our DFT code, 7 runs (100 to 244 atoms): 132 to 1,834 s each on 16 vCPUs (AMD EPYC).", "r²SCAN+rVV10 single point of a slab in our DFT code, 3 runs (244 atoms): 420 to 558 s each on 60 vCPUs (AMD EPYC, Intel Xeon).", "r²SCAN+rVV10 single point of a slab in our DFT code, 4 runs (100 to 144 atoms): 98 to 209 s each on 16 vCPUs (AMD EPYC)."]}